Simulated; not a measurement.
{"formula": "AgTeO4", "space_group": "P2/m", "property": "Bader charges", "method": {"name": "r²SCAN+rVV10, with Bader's analysis of the density", "program": "our DFT code", "known_error": "In our tests on over 100 crystals, our DFT code's and VASP's mean charges of an element differed by 0.01 e in the median, and by about 0.3 e at most, in perchlorates, where our DFT code's match a calculation with all the electrons."}, "notes": ["Sites are numbered by element in the order of the structure's list, and are given only where an element's atoms differ by 0.05 e or more.", "A Bader charge is not an oxidation state: in a salt it's usually smaller, and in an alloy it also counts how the atoms share the space.", "Our own script averages the atoms' charges, and gives any maximum of the density on a bond between two like atoms of a non-metal or metalloid to those atoms.", "The values leave out spin–orbit coupling.", "The remaining notes are on the crystal's structure and ground state.", "A non-collinear magnetic order, of which none was calculated, may be lower.", "Without a U, the gap in r²SCAN+rVV10 of a compound with moments on an open d shell can be several times too narrow.", "r²SCAN+rVV10 can choose the wrong magnetic order, or give one to a crystal that really has none."], "structure": {"cell": {"a": 5.078, "b": 3.079, "c": 5.085, "beta": 99.51}, "sites": [["Ag", "1a", 0, 0, 0], ["Te", "1h", 0.5, 0.5, 0.5], ["O", "2m", 0.3636, 0, 0.6888], ["O", "2n", 0.1797, 0.5, 0.2487]], "relaxed_in": "r²SCAN+rVV10", "starting_structure": "a guess, made by putting other elements into another crystal's structure, and relaxing or resizing it with learned potentials"}, "values": {"mean_charges_e": {"Ag": 1.15, "Te": 3.31, "O": -1.11}, "charges_of_unlike_sites_e": {"O1": -1.16, "O2": -1.07}, "mean_basin_volumes_Å3": {"Ag": 14.8, "Te": 9.4, "O": 13.6}}, "ground_state": {"method": "r²SCAN+rVV10", "program": "our DFT code", "energy_above_hull_meV_per_atom": 95, "magnetic_order": "antiferromagnetic"}, "notes_on_the_results": {"notes": ["The remaining notes are on the crystal's structure and ground state.", "The crystal's relaxation began in space group Cmmm with 6 atoms in the primitive cell, and didn't keep that symmetry.", "The crystal lies 95 meV per atom above another structure of this formula, one built by analogy with a form of AgNpO₄, in space group P2_1/c."]}, "run_times": {"this_property": ["Our DFT code, r²SCAN+rVV10 single point with Bader charges (12 atoms, 256 k-points, spin-polarised): 25 s on 16 vCPUs (Intel Xeon)."]}}